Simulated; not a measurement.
{"title": "Diffusion of Ga through TiSi, as an interstitial", "series": ["Ga in silicides, between the sites", "Guests in TiSi, between the sites"], "method": "Plane-wave PAW DFT in our DFT code, in a neutral periodic cell of the ideal crystal, of fixed size, at 0 K, with no zero-point energy or spin–orbit coupling. The learned potential PET-MAD-S 1.6 proposed starting structures, and gives none of the values. r²SCAN relaxed them with quicker settings: a 2×2×2 k-mesh, a smearing of 0.2 eV, coarser grids, larger cores for a host's late metals, and plane waves that fade out around 390 eV. r²SCAN's energies are single points at those structures, on a 6×6×5 mesh (interpolated from a coarser one) with that cutoff at 390 eV and a search for lower electronic and magnetic states, and are extrapolated from a smearing of 0.1 eV to none. PBEsol, RPBE and optB86b-vdW gave single points on the coarse mesh, with spin only where r²SCAN has moments and with those structures stretched to each one's own lattice, and take r²SCAN's correction for the mesh.", "search": "The potential found 10 forms and tried 73 paths between them. r²SCAN then made 16 relaxations, screened the saddles that could matter by single points, and made 8 climbing-image elastic bands, from bent starts. No saddle's vibrations were calculated. The search lets the guest push out a host atom that stays near, but adds no other defect to the ideal crystal. This is diffusion through the perfect lattice, while in a real film grain boundaries are often much faster.", "definitions": "The migration barrier is the highest saddle of the lowest path found on which the guest can travel without end, over the defect's lowest form. The highest saddle over the guest's own element is the solution energy plus the barrier. The guest comes from orthorhombic (α) Ga. A relaxation volume is by how much the defect would swell the crystal at a fixed shape (which the bulk modulus also assumes), and directions are on the conventional cell's three axes.", "known_errors": "Interstitials' barriers in compounds haven't been checked against measurements. In tests, a final mesh 1.6 times as dense moved 9 barriers by 0.01 eV on average (0.4% of their size, and 0.03 eV at most), and 21 vacancies' formation energies by 0.03 eV on average (1.4% of their size, and 0.13 eV at most). Cells of twice the size moved 14 barriers by 0.09 eV on average (3.0% of their size, and 0.39 eV at most), and 12 vacancies' formation energies by 0.07 eV on average (2.3% of their size, and 0.29 eV at most). VASP in our DFT code's place moved 7 barriers by 0.01 eV on average (0.3% of their size, and 0.02 eV at most), and 4 vacancies' formation energies by 0.01 eV on average (0.3% of their size, and 0.02 eV at most). The search can miss a lower path or form. Of 53 routes that a test searched again, twice as hard and with other potentials, 4 ended with a saddle or a resting form over 0.1 eV lower, and 2 with one that much higher, by up to 23% of the barrier. ", "host": {"name": "TiSi", "structure": "FeB type", "space_group": "Pnma (62)", "r²SCAN lattice constants, Å": [6.507, 3.631, 4.99], "r²SCAN bulk modulus, GPa": 155, "supercell": "96 sites, at least 11.91 Å from their images", "formation energy, eV per atom": {"r²SCAN": -0.81, "PBEsol": -0.85, "RPBE": -0.74, "optB86b-vdW": -0.77}, "r²SCAN mean Bader charges, e": {"Ti": 1.26, "Si": -1.26}, "r²SCAN chemical potentials, in eV from the pure elements'": {"Ti-rich": {"Ti": 0.0, "Si": -1.61}, "Si-rich": {"Ti": -1.61, "Si": 0.0}}}, "values": {"migration barrier, eV": {"r²SCAN": 1.98, "PBEsol": 2.0, "RPBE": 1.93, "optB86b-vdW": 1.91}, "solution energy, eV": {"r²SCAN": 4.18, "PBEsol": 3.99, "RPBE": 3.96, "optB86b-vdW": 4.02}, "highest saddle over the guest's own element, eV": {"r²SCAN": 6.15, "PBEsol": 5.99, "RPBE": 5.89, "optB86b-vdW": 5.93}, "directions": "That barrier is for travel along [0 1 0] or any equivalent.", "migration barrier in all three dimensions, eV": {"r²SCAN": 2.19, "PBEsol": 2.15, "RPBE": 2.02, "optB86b-vdW": 2.04}, "with the guest never resting on a host atom's site": {"lowest such form over the lowest of all, eV": {"r²SCAN": 0.24, "PBEsol": 0.2, "RPBE": 0.31, "optB86b-vdW": 0.22}, "migration barrier from that form, eV": {"r²SCAN": 1.73, "PBEsol": 1.81, "RPBE": 1.62, "optB86b-vdW": 1.69}}, "agreement": "r²SCAN, PBEsol, RPBE and optB86b-vdW put the migration barrier from 1.91 to 2.00 eV, a spread of 5% of r²SCAN's value."}, "rates": {"about": "Each is log₁₀ of a rate in s⁻¹, as ν exp(−E/kT) with that functional's energy. ν is 4.3 THz, the frequency in a sine-shaped well of the limiting hop's r²SCAN height, length and mass. That leaves out the entropy and the number of equivalent hops, which can add two or more decades, and an error of 0.1 eV is 0.75 decades at 400 °C.", "one interstitial's passages over the highest saddle": {"100 °C": {"r²SCAN": -14.1, "PBEsol": -14.4, "RPBE": -13.5, "optB86b-vdW": -13.1}, "400 °C": {"r²SCAN": -2.2, "PBEsol": -2.4, "RPBE": -1.8, "optB86b-vdW": -1.6}, "800 °C": {"r²SCAN": 3.4, "PBEsol": 3.2, "RPBE": 3.6, "optB86b-vdW": 3.7}}}, "the lowest form, in r²SCAN": {"form": "The guest is on a site of Si, 0.09 Å from its centre. An atom of Si (2.3 Å from the guest) lies off the sites, 2.33 Å from an atom of Ti.", "guest's nearest atoms' distances, Å": {"Si": [2.35, 2.43, 2.43], "Ti": [2.59, 2.59, 2.71, 2.71, 2.85, 2.86, 2.86]}, "guest's Bader charge, e": -0.64, "guest's Bader volume, Å³": 16.5, "guest's moment, μB": 0.0, "relaxation volume, Å³": 20.3, "atoms around the guest (x y z from it, Å)": "Si 1.19 0.00 -2.02; Si 0.66 -1.84 1.45; Si 0.66 1.84 1.45; Ti -1.82 -1.85 0.08; Ti -1.82 1.85 0.08; Ti -0.76 0.00 2.60; Ti -1.09 0.00 -2.49; Ti 2.50 0.00 1.38; Ti 1.60 -2.11 -1.09; Ti 1.60 2.11 -1.09; Si -3.25 0.00 -1.04"}, "the highest saddle, in r²SCAN": {"on a hop in which": "the guest moves 2.54 Å", "guest's nearest atoms' distances, Å": {"Ti": [2.23, 2.24, 2.88, 2.89], "Si": [2.25, 2.26]}, "guest's Bader charge, e": -0.73, "guest's Bader volume, Å³": 16.0, "guest's moment, μB": 0.0, "relaxation volume, Å³": 24.5, "atoms around the guest (x y z from it, Å)": "Ti 1.55 1.14 1.13; Ti -1.57 -1.15 -1.10; Si 0.24 0.93 -2.04; Si -0.26 -0.94 2.04; Ti 2.06 -0.87 -1.81; Ti -2.08 0.86 1.81; Ti -1.15 2.64 -0.64; Ti 1.13 -2.65 0.64; Si 3.04 -0.91 0.77; Si -3.06 0.90 -0.77; Si -0.30 2.73 1.82; Si 0.28 -2.74 -1.81"}, "path": {"about": "Energies here are r²SCAN's with the quicker settings, over form A, which is the lowest with the final ones. These hops can be repeated without end, and each round advances the guest by 1.82 Å along [0 1 0] on average.", "forms": {"A": {"energy, eV": 0.0, "form": "The guest is on a site of Si, 0.09 Å from its centre. An atom of Si (2.3 Å from the guest) lies off the sites, 2.33 Å from an atom of Ti."}, "B": {"energy, eV": 0.25, "form": "The guest lies off the sites, 2.03 Å from the nearest."}}, "hops": [{"from": "A", "to": "B", "in which": "an atom of Si moves 2.26 Å and the guest moves 2.23 Å", "top, eV": 0.96}, {"from": "B", "to": "B", "in which": "the guest moves 2.54 Å", "top, eV": 1.99}, {"from": "B", "to": "A", "in which": "an atom of Si moves 2.26 Å and the guest moves 2.23 Å", "top, eV": 0.96}]}, "run_times": ["r²SCAN relaxation of the perfect supercell, in our DFT code (96 atoms): 67 s on 16 vCPUs (AMD EPYC).", "r²SCAN single points at the full cutoff, on the fine mesh with a search for lower electronic states, and on the coarse mesh, in our DFT code, 7 runs (96 to 97 atoms): 22 to 29 s each on one H100.", "single points in PBEsol, RPBE, optB86b-vdW, in our DFT code, 2 runs (96 to 97 atoms): 13 to 27 s each on one H100.", "relaxations of a reference crystal or molecule in each functional, in our DFT code, 8 runs (2 to 8 atoms): 5 to 217 s each on 8 vCPUs (AMD EPYC, Intel Xeon).", "a search for forms and paths with the learned potential PET-MAD-S 1.6, which only proposes structures (97 atoms): 1,226 s on 8 vCPUs (AMD EPYC).", "a stretch of the search for the lowest path, which is many r²SCAN relaxations and elastic bands, in our DFT code (97 atoms): 197 s on one H100."]}